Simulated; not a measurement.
{"formula": "Mn2Pt9Al", "space_group": "P4/mmm", "property": "orbital make-up of the electronic states", "method": {"name": "r²SCAN, with Löwdin's projections of the states", "program": "our DFT code", "known_error": "In our tests on 61 crystals, our DFT code and VASP agreed within 0.05 eV on a centre and 1 point on a share nine times in ten, but another choice of orbitals often changes a share by 10 to 60% of itself, and typically moves a centre by 0.1 eV, or by 0.3 for an early metal's d and 0.7 for a metal's p."}, "notes": ["Our DFT code projects the states on free atoms' orbitals, made orthogonal by Löwdin's method, and our own script averages over energy, so counts and shares are approximate.", "A shell's centre is the mean energy of the middle 80% of its filled states, over all its element's atoms, and its marks are the means around their 10% and 90% points. Its count includes its share of the bonds, so a formally empty shell has one too.", "Energies are from the Fermi level, and states are counted down to −12 eV, or −17 for Al 3p. A shell may have gaps between its marks, so its centre is a mean and needn't be a level. Weight in a distant band can pull a mark far out, and the centre too.", "Densities of states are of both spins, and are converged to about 5%, except beside narrow peaks and in dips. Those at the Fermi level are averaged over about 0.1 eV, so beside a steep edge they take in its tail.", "The rest of the states lies in shells that aren't named, such as most elements' outer s, or in no orbital, as between the atoms. Most metals' empty p shells aren't projected on, so their neighbours' counts and shares take in part of that weight.", "These states are calculated without spin–orbit coupling, which would split Pt 5d.", "The remaining notes are on the crystal's structure and ground state.", "r²SCAN can give a metal moments that are too large, or that the real one lacks, and can choose the wrong order."], "structure": {"cell": {"a": 3.908, "c": 11.678}, "sites": [["Mn", "2g", 0, 0, 0.333], ["Pt", "1c", 0.5, 0.5, 0], ["Pt", "2e", 0, 0.5, 0.5], ["Pt", "2h", 0.5, 0.5, 0.3319], ["Pt", "4i", 0, 0.5, 0.1644], ["Al", "1a", 0, 0, 0]], "relaxed_in": "r²SCAN", "starting_structure": "a guess, made by putting other elements into a known structure and scaling its cell"}, "values": {"filled_shells": {"Mn 3d": {"electrons_per_atom": 5.5, "centre_eV": -2.89, "lower_mark_eV": -5.2, "upper_mark_eV": -1.0}, "Pt 5d": {"electrons_per_atom": 9.0, "centre_eV": -3.55, "lower_mark_eV": -6.1, "upper_mark_eV": -1.0}, "Al 3p": {"electrons_per_atom": 2.1, "centre_eV": -5.08, "lower_mark_eV": -8.0, "upper_mark_eV": -1.6}}, "states_at_the_fermi_level_per_eV_per_atom": 0.75, "mean_states_per_eV_per_atom_in_ranges_from_the_fermi_level": {"−1.5 to 0 eV": 0.95, "−0.3 to 0 eV": 0.69, "0 to 0.3 eV": 0.68, "0 to 1.5 eV": 0.31}, "shares_at_the_fermi_level_percent": {"Pt 5d": 82, "Mn 3d": 5, "Al 3p": 1, "the rest": 12}, "states_at_the_fermi_level_per_eV_per_atom_of_its_element": {"Mn 3d": 0.23, "Pt 5d": 0.82, "Al 3p": 0.1}}, "ground_state": {"method": "r²SCAN", "program": "our DFT code", "energy_above_hull_meV_per_atom": 8, "magnetic_order": "ferromagnetic"}, "notes_on_the_results": {"notes": ["Within 1.5 eV of the Fermi level the density of states, per eV and atom and averaged over about 0.1 eV, is highest (1.35) at −0.90 eV. Within 1.5 eV of the Fermi level it is lowest (0.12) at +1.20 eV."]}, "run_times": {"this_property": ["Our DFT code, r²SCAN single point with density of states, 2 runs (12 atoms, 1,734-point k-mesh for the density of states, spin-polarised): 42 s (243 k-points) and 72 s (980 k-points) on 16 vCPUs (AMD EPYC)."]}}